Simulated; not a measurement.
{"property": "local vibrational modes of a defect", "host": "β-Si₃N₄", "formula": "Si3N4", "defect": "Hf on a site of Si paired with O on a site of N", "symbol": "Hf_Si–O_N", "charge": "-3", "space_group_of_the_host": "P6_3/m", "series": ["Local modes of O on a site of N paired with another defect, in β-Si₃N₄", "Local modes of Hf_Si–O_N in β-Si₃N₄, by charge", "Local modes of Hf_Si–O_N(-3) across hosts"], "method": "Every value is calculated by DFT, and not measured, in the plane-wave PAW program VASP 6.6.1, and is in the meta-GGA r²SCAN unless it's under another method's name. The cell has 84 sites, on the lattice of r²SCAN in our DFT code, with one mean-value k-point, a cutoff of 500 eV and the PAW files Hf_sv_GW, N_GW_new, O_GW_new and Si. Its charge has a uniform background, and its forces no correction for that. Each run began with a rough one in PBEsol, from neutral atoms, whose mismatch in charge can set off a BRMIX warning there. The form and spin that it starts from were the lowest at this charge in HSE06, in a search of many sites, shapes and spins in our DFT code, on an earlier build, in which this charge is stable for some Fermi levels. That leaves out states whose carrier spreads into the host's bands. Such a search misses a lower form in about 4% of cases. r²SCAN relaxed that start, and moved the light atom (O#1) by ±0.02 Å along three axes. The other force constants began as the perfect supercell's in r²SCAN, with guessed springs for new bonds. Those that a local mode needs were then calculated, by further moves along it, until at least 95% of it lay along calculated moves. That analysis is by our own code. To compare methods, the screened hybrid HSE06 and the GGAs PBEsol and RPBE were each set to relax the defect in that cell, and to move one light atom there along its stiffest axis. All keep that one lattice. Each method's own would change its values. There is no dispersion term, spin–orbit coupling, temperature or zero-point expansion of the lattice.", "lab_check": "For modes of heavier atoms, r²SCAN passed a check against 45 measured lines in semiconductors, with none in an oxide. It found no mode for one. Its harmonic values of the rest were 2.0% off on average and 9% at worst, and its changes between defects in one host were 8% off, with the right sign in 269 of the 270 that were over 3%. HSE06 was about 2% off, and PBEsol and RPBE 3 to 4% too low. Over both H and heavier atoms, 45 isotope shifts were 4.6% off. Most of the measured lines were read in abstracts, reviews and tables, and no mode in a gap of the host's bands was among them.", "known_error": "In 95 defects in oxides, nitrides and other crystals with wide gaps, a cell of about twice this size changed local modes by 0.5% on average and 2.6% at most, but for one that relaxed otherwise. A 2×2×2 k-mesh changed those of about 120 defects by 0.2% on average and 3% at most. Harder PAW files at 950 eV changed 115 defects' modes by 0.5% on average and 7% at most. Moving every atom changed three defects' by at most 0.2%. A mode near a band's edge can count as local in one cell and not in another, and one can be missed if it's weakly localised, above all in a gap, or if it lies mostly on a displaced neighbour. Under 1,000 cm⁻¹ HSE06's values, which come from its forces, are now and then rough. ", "definitions": "A local mode here lies outside the perfect crystal's phonon bands (over 1% above their top, or in a gap and 2.5% clear of them), and has at least 30% of its kinetic energy on the light atoms and their neighbours. The defect's other atoms may have modes of their own, which are given apart, and only where they were calculated and lie over 2% above the bands. The point group is that of the atoms within about 3 Å of the defect, to 0.05 Å. Modes that it makes degenerate are given as one, at their mean, since the cell's shape and its k-points can split them, and can lower the point group too. Wavenumbers are harmonic unless they're called anharmonic, and are for each element's commonest isotope. Whether a mode shows in infrared absorption or Raman scattering isn't calculated. A light atom's force constants and own wavenumbers are with every other atom held, along its three principal axes, and aren't lines of a spectrum. Its quartiles are those of the wavenumbers among which its kinetic energy along that axis is shared once all atoms move. Inside the host's bands these are rough, since they rest mostly on the perfect crystal's force constants, and are no sharp lines. A small v is a vacancy.", "notes": ["PBEsol has no values, as by our test it relaxed to another structure, or put the unpaired electrons elsewhere."], "structure_in_r²SCAN": {"shape": "One Hf lies 0.54 Å from a 4-fold site of Si, with 1 O at 2.01 Å, 3 N at 2.07 to 2.19 Å and 2 Si at 2.66 to 2.67 Å. One O lies between the sites, with 1 Si at 1.63 Å and 1 Hf at 2.01 Å. A 3-fold site of N is empty, 1.38 Å from the Hf and 2.08 Å from the O. Those two atoms are 2.01 Å apart. Of the host's other atoms, these have drawn apart: Si–N from 1.73 to 2.68 Å.", "point_group": "C1, but within 0.15 Å of Cs", "atoms_Å": {"O#1": "0.000 0.000 0.000", "Si#2": "-1.429 -0.790 -0.005", "Hf#3": "1.853 -0.768 0.001"}, "largest_force_left_eV/Å": 0.003}, "electrons_in_r²SCAN": {"net_spin_μB": 0, "least_gap_within_one_spin_at_the_k_point_eV": 2.68, "energies_of_other_net_spins_above_it_unrelaxed_eV": {"2 μB": 2.27}}, "top_of_the_host's_phonon_bands_in_r²SCAN": "1121 cm⁻¹, from the force constants of a perfect cell of 168 sites. Those lack the long-range field of the longest longitudinal optical waves, which may lie higher, or in a gap. Without that field a gap among the optical bands can also close, and a mode in it then isn't listed.", "local_modes": "In r²SCAN none was found about O#1, whose motion is shared among the host's own modes, or only weakly localised.", "light_atoms_in_r²SCAN": [{"atom": "O#1", "neighbours_Å": {"Si#2": 1.632, "Hf#3": 2.006}, "angle_between_them_°": 129, "principal_axes": [{"axis": "-0.97 -0.26 0.00", "force_constant_eV/Å²": 39.6, "own_wavenumber_cm⁻¹": 821, "quartiles_cm⁻¹": [640, 860, 930]}, {"axis": "-0.26 0.97 0.00", "force_constant_eV/Å²": 13.8, "own_wavenumber_cm⁻¹": 485, "quartiles_cm⁻¹": [380, 450, 580]}, {"axis": "0.00 0.00 1.00", "force_constant_eV/Å²": 5.02, "own_wavenumber_cm⁻¹": 292, "quartiles_cm⁻¹": [180, 200, 330]}]}], "own_wavenumber_of_O#1_along_its_stiffest_axis": {"by_method_cm⁻¹": {"r²SCAN": 821, "HSE06": 826, "RPBE": 703}, "methods'_range_as_%_of_their_mean": 15.8}, "bonds_by_method_Å": {"O#1–Si#2": {"r²SCAN": 1.632, "HSE06": 1.629, "RPBE": 1.75}}, "host_crystal": {"primitive_cell_Å": ["0.0000 0.0000 -2.9061", "3.8027 -6.5865 0.0000", "-7.6055 0.0000 0.0000"], "supercell_matrices": {"84 sites": [[2, 1, 0], [2, -1, -1], [-2, 0, -1]]}}, "run_times": ["r²SCAN relaxation, force constants and local modes, in VASP, in the small cell (84 atoms): 1,409 s on 16 vCPUs (Intel Xeon).", "HSE06 relaxation and displacements, in VASP, in the small cell (84 atoms): 879 s on 16 vCPUs (Intel Xeon).", "PBEsol relaxation and displacements, in VASP, in the small cell (84 atoms): 602 s on 16 vCPUs (AMD EPYC).", "RPBE relaxation and displacements, in VASP, in the small cell (84 atoms): 523 s on 16 vCPUs (AMD EPYC).", "r²SCAN single point at another spin, in VASP, in the small cell (84 atoms): 111 s on 16 vCPUs (AMD EPYC)."]}